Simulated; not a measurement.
{"formula": "Y5Ta2C7", "space_group": "Cmmm", "property": "Bader charges", "method": {"name": "r²SCAN, with Bader's analysis of the density", "program": "our DFT code", "known_error": "In our tests on over 100 crystals, our DFT code's and VASP's mean charges of an element differed by 0.01 e in the median, and by about 0.3 e at most, in perchlorates, where our DFT code's match a calculation with all the electrons."}, "notes": ["Sites are numbered by element in the order of the structure's list, and are given only where an element's atoms differ by 0.05 e or more.", "A Bader charge is not an oxidation state: in a salt it's usually smaller, and in an alloy it also counts how the atoms share the space.", "Our own script averages the atoms' charges, and gives any maximum of the density on a bond between two like atoms of a non-metal or metalloid to those atoms.", "Electrons between the atoms, as in an electride, count as an atom's unless the density has a maximum there.", "The values leave out spin–orbit coupling."], "caution": "The crystal's structure or ground state is in some doubt; see the notes after the results.", "values": {"mean_charges_e": {"Y": 1.72, "Ta": 1.33, "C": -1.61}, "charges_of_unlike_sites_e": {"Y1": 1.79, "Y2": 1.71, "C1": -0.97, "C2": -2.08, "C3": -0.98, "C4": -2.1}, "mean_basin_volumes_Å3": {"Y": 14.7, "Ta": 16.9, "C": 15.1}}, "structure": {"cell": {"a": 8.226, "b": 14.952, "c": 3.468}, "sites": [["Y", "2a", 0, 0, 0], ["Y", "8q", 0.2027, 0.3712, 0.5], ["Ta", "4i", 0, 0.2099, 0], ["C", "2b", 0.5, 0, 0], ["C", "4e", 0.25, 0.25, 0], ["C", "4g", 0.3356, 0, 0], ["C", "4j", 0, 0.124, 0.5]], "relaxed_in": "r²SCAN", "starting_structure": "a guess, made by putting other elements into another crystal's structure, and relaxing or resizing it with learned potentials"}, "ground_state": {"method": "r²SCAN", "program": "our DFT code", "energy_above_hull_meV_per_atom": 26, "magnetic_order": "ferromagnetic", "kind_of_order_is_decided_in_this_method": false}, "notes_on_the_results": {"notes": ["The remaining notes are on the crystal's structure and ground state.", "The magnetic order is undecided, since a rougher run with opposed spins, which are slight within the atomic spheres, ended near or below parallel spins and wasn't followed up. DFT often gives a metal weak moments that the real one lacks, so this one's may not be real."]}, "run_times": {"this_property": ["Our DFT code, r²SCAN single point with Bader charges, 2 runs (14 atoms, 440 k-points, spin-polarised): 31 to 37 s each on 16 vCPUs (AMD EPYC)."]}}